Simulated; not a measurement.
{"property": "binding of a point defect to a dislocation", "host": "Mo", "host_structure": "bcc", "dislocation": "⟨100⟩ edge dislocation", "burgers_vector": "⟨100⟩, 3.13 Å long", "line": "⟨011⟩", "glide_plane": "{011}", "defect": "Ar in place of Mo", "series": ["Substitutes for Mo, and its vacancy, at the ⟨100⟩ edge dislocation in Mo, by defect", "Ar in place of Mo at the dislocations of Mo, by dislocation", "Substitutional Ar at the ⟨100⟩ edge dislocation in bcc elements, by host"], "definition": "The defect's energy in the perfect crystal less that at its best place found at the core, each over the same cell without it, so that a positive value means attraction. The defect is defined by the atoms added and removed, and may take any shape.", "cell": "A periodic cell of 588 atoms, 8.9 Å long along the line, has two straight dislocations of opposite sign. Each lies 20 Å from the nearest other, and the cell was strained to cancel its mean normal stresses across the line, which leaves shear stresses of up to 0.5 GPa. One dislocation takes the defect.", "method": "Plane-wave PAW DFT in our DFT code, at 0 K, with no vibrations or spin–orbit coupling. Every run has a cutoff of 330 eV (the middle of its fade, and below the program's default for many elements) and Gaussian smearing of 0.25 eV. PBEsol relaxed the structures, at its own lattice. The values in r²SCAN and RPBE are single points on those, scaled to each one's own volume. Each supercell's energy follows our DFT code's search for lower electronic states, magnetic ones included. The reference is a perfect supercell of 252 atoms with the same length along the line. Forces are under 0.02 eV/Å, with the atoms over 11 Å across the line from the defect held, on a 1×1×2 k-mesh that is shifted by a quarter step. Half-shifted meshes of 2×2×7 and 3×3×7 in the two cells, run from the same moments with no new search, change PBEsol's binding by +0.05 eV, which is added to each method's value. They also decide between places within 0.08 eV.", "search": "At the core the learned potential PET-MAD made 47 relaxations, from unlike sites and from random leaps. DFT relaxed 4 structures: the lowest of those and some sites picked for their strain or bonding. The perfect crystal was searched likewise, with 1 in DFT.", "known_errors": "This kind of calculation narrowly missed its check against measurements. r²SCAN gave 9 of 13 bindings within a factor of 1.5 (median error 18%), while H in Al, N in Fe, O in Ta and Ag in Al were 36 to 70% too weak. Differences between like cases had 13 of 16 signs right, but a median error of 53%, where 50% was allowed. That covers only the hosts Al, Fe, Ni, Cu, Ag, Ta and W. In a test with embedded-atom potentials, this cell bound a vacancy 3% more strongly in W and 0% more strongly in Fe than a cell over twice as wide. In 5 DFT repeats, a line at least half as long again changed the binding by 0.015 eV (3%) on average. In 11 random cases, a search twice as wide and from another seed changed none by over 0.03 eV (3%). On nine bindings in Al, Cu, Mo and W, eight of them in smaller cells, r²SCAN in VASP differed by 0.012 eV (2%) on average, and by at most 0.035 eV (9%). On 27 in Al, Nb and Ta it differed by 0.029 eV (4%) on average, and most for Fe, whose moments differed too: by 0.12 eV (14%) in Ta, and by 0.23 eV in Nb, where our DFT code found no binding. In 58 tests of r²SCAN, PBEsol and RPBE on small cells, these settings gave forces within 0.5% of those at 600 eV with the default cores.", "binding_energy_eV": {"PBEsol": 3.05, "r²SCAN": 3.61, "RPBE": 3.3}, "agreement": "All find attraction. They span 0.56 eV, or 17% of their mean size.", "by_place": {"about": "PBEsol's binding at each unlike place that it relaxed, on the relaxations' mesh, plus the finer meshes' change of the best place's binding. So the other rows can be 0.1 eV off.", "columns": ["x from the core's middle (Å)", "y", "the clean site's volume (% over the crystal's)", "nearest atoms", "binding (eV)"], "rows": [[0.8, 1.2, 23.7, "5 Mo at 2.55–2.98 Å", 3.05], [-0.8, 1.3, 21.1, "5 Mo at 2.57–3.02 Å", 2.95], [0.3, -0.6, -6.2, "6 Mo at 2.43–2.95 Å", 1.83], [3.9, -14.6, -0.3, "14 Mo at 2.72–3.21 Å", -0.04, "between the dislocations"]]}, "structures_in_PBEsol": {"about": "Of the main states. Atoms are given in Å from the guest, with z along the line, and at the core y normal to {011}. The crystal's nearest neighbours are 2.71 Å apart. A Löwdin charge depends on its basis, and suits only a comparison of the two places.", "clean_core": {"atoms_unlike_the_crystal's_by_common_neighbour_analysis_in_4.43_ang_of_line": {"other": 12}}, "at_the_core": {"ang_from_the_core's_middle": 1.4, "side": "away from the extra half-plane (stretched)", "clean_site's_Voronoi_volume_percent_over_the_crystal's": 23.7, "nearest_atoms": "5 Mo at 2.55–2.98 Å", "ang_off_its_site": 0.7, "host_atoms_that_moved_over_0.3_bonds": 0, "Lowdin_charge_e": 0.3, "moment_added_to_the_cell_muB": 0.0, "atoms": ["Ar 0.00 0.00 0.00", "Mo 0.04 -2.55 0.00", "Mo -1.98 2.04 0.00", "Mo 2.08 2.03 0.00", "Mo 0.26 1.95 -2.24", "Mo 0.26 1.95 2.24", "Mo -2.29 0.01 2.36", "Mo -2.28 0.02 -2.36", "Mo 2.42 -0.11 -2.25", "Mo 2.42 -0.11 2.25", "Mo -1.38 -2.43 2.22", "Mo -1.38 -2.43 -2.22", "Mo -2.77 -2.26 0.00", "Mo 1.42 -2.45 2.24", "Mo 1.42 -2.45 -2.24", "Mo 2.85 -2.32 0.00", "Mo -3.89 0.03 0.00", "Mo 3.99 -0.02 0.00", "Mo 0.01 4.06 0.00"]}, "in_the_perfect_crystal": {"nearest_atoms": "14 Mo at 2.73–3.19 Å", "ang_off_its_site": 0.01, "host_atoms_that_moved_over_0.3_bonds": 0, "Lowdin_charge_e": 0.43, "moment_added_to_the_cell_muB": 0.0, "atoms": ["Ar 0.00 0.00 0.00", "Mo 1.57 0.01 -2.23", "Mo 1.57 0.00 2.24", "Mo -1.59 0.00 2.23", "Mo -1.59 -2.23 0.00", "Mo 1.58 -2.24 0.00", "Mo 1.58 2.24 0.00", "Mo -1.59 0.00 -2.24", "Mo -1.59 2.25 -0.01", "Mo 3.18 0.00 0.00", "Mo -0.01 -2.25 -2.25", "Mo 0.00 -2.25 2.25", "Mo -0.01 2.26 2.24", "Mo -3.18 0.01 0.00", "Mo -0.01 2.26 -2.25"]}}, "run_times": ["PBEsol relaxation of the host alone in the dipole's cell, with a search for lower electronic states, in our DFT code (588 atoms): 166 s on one H200.", "a search of a defect's sites and shapes, with the learned potential PET-MAD, 2 runs (252 to 588 atoms): 93 to 297 s each on 16 vCPUs (AMD EPYC, Intel Xeon).", "PBEsol relaxation of the defect in the dipole's cell, with a search for lower electronic states, in our DFT code, 4 runs (588 atoms): 160 to 179 s each on one H100.", "PBEsol single point of the host alone in the dipole's cell, on a finer mesh, in our DFT code (588 atoms): 70 s on one H200.", "PBEsol single point of the defect in the dipole's cell, on a finer mesh, in our DFT code (588 atoms): 89 s on one H100.", "r²SCAN single point of the defect in the dipole's cell, with a search for lower electronic states, in our DFT code (588 atoms): 269 s on one H100.", "r²SCAN single point of the host alone in the dipole's cell, with a search for lower electronic states, in our DFT code (588 atoms): 254 s on one H200.", "RPBE single point of the defect in the dipole's cell, with a search for lower electronic states, in our DFT code (588 atoms): 145 s on one H100.", "RPBE single point of the host alone in the dipole's cell, with a search for lower electronic states, in our DFT code (588 atoms): 136 s on one H200.", "PBEsol relaxation of the host alone in the perfect supercell, with a search for lower electronic states, in our DFT code (252 atoms): 1,207 s on 16 vCPUs (AMD EPYC).", "PBEsol relaxation of the defect in the perfect supercell, with a search for lower electronic states, in our DFT code (252 atoms): 36 s on one H100.", "PBEsol single point of the host alone in the perfect supercell, on a finer mesh, in our DFT code (252 atoms): 23 s on one H200.", "PBEsol single point of the defect in the perfect supercell, on a finer mesh, in our DFT code (252 atoms): 30 s on one H100.", "r²SCAN single point of the defect in the perfect supercell, with a search for lower electronic states, in our DFT code (252 atoms): 53 s on one H100.", "r²SCAN single point of the host alone in the perfect supercell, with a search for lower electronic states, in our DFT code (252 atoms): 2,073 s on 16 vCPUs (AMD EPYC).", "RPBE single point of the defect in the perfect supercell, with a search for lower electronic states, in our DFT code (252 atoms): 31 s on one H100.", "RPBE single point of the host alone in the perfect supercell, with a search for lower electronic states, in our DFT code (252 atoms): 1,298 s on 16 vCPUs (AMD EPYC)."]}